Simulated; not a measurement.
{"material": "P6₃/mmc InSe(0001) on Fd-3m C(110)", "family": "junctions of semiconductors and insulators", "design": {"substrate": "C", "film": "InSe", "fit": 1}, "method": "One abrupt interface between two stoichiometric slabs in vacuum, at 0 K, with the film strained to the substrate. Indices are on the axes of each space group's standard setting. Each crystal was relaxed beforehand in r²SCAN+rVV10 in VASP. The learned potential PET-MAD ranked its faces and endings, and with D3 chose the arrangement, and but for magnetic metals and some other magnets set the film's thinning and inner displacements and each slab's far face, which DFT holds as they are. r²SCAN+rVV10 in our DFT code (PAW, 480 eV, dipole correction) relaxed up to 6 Å on each side of the interface, and the same atoms of each slab alone, for up to three pairs of endings. The values are those of the pair with the highest work of separation less the cost of its two cuts, which is the potential's less what the bare slabs gain in DFT. A bare slab of diamond, Si, Ge or SiC is then run again, as a single point, from alternating spins on its atoms that lack a fourth neighbour. If that lowers it by over 0.02 J/m², the joined cell is run from the same start. A cell that spin lowers by over 0.005 J/m², and leaves with a force of over 0.3 eV/Å, is relaxed again with it, and each cell's lowest state counts. That is done for the first pair of endings, and for any other that trails it by less than the first's bare slabs gain plus 0.15 J/m², and their ranking then counts each joined cell's gain too. Band edges are those of the unstrained bulk crystals in HSE06, plus any spin–orbit shift, lined up by the atoms' potentials in each slab's middle, and followed to the interface along any field there. The spin–orbit shifts of InSe are from r²SCAN in VASP.", "check_against_measurements": {"summary": "The valence offsets were compared with published measurements on 103 pairs, whatever face was measured, and the conduction offsets on 40, many of them derived from measured gaps. They were 0.91 and 0.93 eV off (root mean square). Half of the valence offsets were within 0.38 eV, but 19 missed by over 1 eV, and the worst by 3.9 eV. Sorted afterwards, those with a face that is said to be made neutral by a partly filled plane, or with a warning of a field, did no better than predicting no change, and those with a gap of over 6 eV were about 1.2 eV off. The work and the dipole are unchecked. About a fifth of the library was added after this comparison: most of its magnets, ordered alloys and semimetals, every crystal of over 24 atoms, and those with Pr, Nd or a noble gas.", "properties": {"valence offset": {"bar": "missed, with a mean error in a change of 0.92 eV, against a bar of 0.35 and 1.76 for predicting no change", "least_change_taken_as_resolved": "0.95 eV"}, "conduction offset": {"bar": "missed, with a mean error in a change of 0.70 eV, against a bar of 0.35 and 1.42 for predicting no change", "least_change_taken_as_resolved": "0.95 eV"}}}, "known_limit": "Our DFT code often warns that a k-mesh, which is shifted off Γ, lacks the crystal's symmetry. For 107 bulk crystals with that warning, the HSE06 gaps were within 0.1 eV of VASP's. Its effect on the slabs is untested.", "warnings": ["Nothing tests how far the two crystals would react in time, or whether this interface could be grown. Other faces, endings or oxygen contents can give very different values."], "caution": "Some of these results are doubtful; see the notes after them.", "substrate": {"formula": "C", "space_group": "Fd-3m", "lattice_lengths_A": [3.559, 3.559, 3.559], "face": "(110)", "cells_in_the_ending": 1, "outer_planes_before_relaxing": "C₂, C₂ at 1.3 Å, C₂ at 2.5 Å", "hse06_gap_eV": 5.3, "r2scan_rvv10_gap_without_spin_orbit_coupling_eV": 4.34, "spin_orbit_coupling_included": false, "bare_ionisation_energy_eV": 6.65, "bare_electron_affinity_eV": 1.35}, "film": {"formula": "InSe", "space_group": "P6_3/mmc", "lattice_lengths_A": [4.026, 4.026, 16.911], "face": "(0001)", "cells_in_the_ending": 1, "outer_planes_before_relaxing": "Se, In at 1.3 Å", "on_the_relaxed_bare_face": "each element's outermost atom lies at a depth of 0.0 Å for Se and 1.2 Å for In", "note": "The lattice lengths are the unstrained crystal's, and the bare levels the strained film's.", "hse06_gap_eV": 1.12, "r2scan_rvv10_gap_without_spin_orbit_coupling_eV": 0.81, "spin_orbit_coupling_included": true, "bare_ionisation_energy_eV": 5.7, "bare_electron_affinity_eV": 4.58}, "fit": "5 cells of InSe(0001) on 8 of C(110), with [1-100] along [001], in 71.6 Å² and 252 atoms; the film is strained by +2.1% and +0.0% in the plane and −0.6% along its normal", "values": {"valence_offset_eV": 0.99, "conduction_offset_eV": -3.2, "work_of_separation_J_per_m2": 0.34, "shortest_distance_across_A": 3.33, "interface_dipole_eV": 0.04, "alignment": "straddling (type I), with the lower conduction edge in InSe and the higher valence edge in InSe"}, "standard_errors": {}, "definitions": {"valence_offset_eV": "The film's valence edge less the substrate's.", "conduction_offset_eV": "The film's conduction edge less the substrate's.", "work_of_separation_J_per_m2": "The energy to part the interface into two relaxed slabs, with the film still strained.", "shortest_distance_across_A": "The shortest distance between an atom of the substrate and one of the film.", "interface_dipole_eV": "How far joining raises the film's levels against the substrate's, from where a common vacuum level puts them."}, "search": ["the learned potential PET-MAD, with D3's dispersion, relaxed 32 placings, and has a work of separation of 0.30 J/m² for this one", "C ends, before relaxing and in one cell of its face, in C₂, C₂ at 1.3 Å, C₂ at 2.5 Å", "InSe ends, before relaxing and in one cell of its face, in Se, In at 1.3 Å", "the far face of C, away from the interface, is capped with hydrogen, which the count of atoms includes"], "other_endings": [], "bonding": "shortest distance across 3.33 Å (Se–C, the film's atom first); contacts within 1.17 times their covalent radii and 0.7 Å of both atoms' shortest: none", "structure": {"cell_A": [[0.0, 7.118, 0.0], [-10.066, -3.559, 0.0], [0.0, 0.0, 51.84]], "symbols": "C C C C C C C C C C C C C C C C C C C C C C H H C C C C C C C C C C C C C C C C C C C C C C H H C C C C C C C C C C C C C C C C C C C C C C H H C C C C C C C C C C C C C C C C C C C C C C H H C C C C C C C C C C C C C C C C C C C C C C H H C C C C C C C C C C C C C C C C C C C C C C H H C C C C C C C C C C C C C C C C C C C C C C H H C C C C C C C C C C C C C C C C C C C C C C H H Se In In Se Se In In Se Se In In Se Se In In Se Se In In Se Se In In Se Se In In Se Se In In Se Se In In Se Se In In Se Se In In Se Se In In Se Se In In Se Se In In Se Se In In Se", "substrate_atoms": 192, "positions_from_the_learned_potential_A": [[-6.29, 2.65, 7.7], [-7.55, 1.8, 7.7], [-7.55, 0.89, 8.93], [-6.29, 0.0, 8.93], [-6.29, 2.67, 10.19], [-7.55, 1.78, 10.19], [-7.55, 0.89, 11.44], [-6.29, -0.0, 11.44], [-6.29, 2.67, 12.7], [-7.55, 1.78, 12.7], [-7.55, 0.89, 13.96], [-6.29, -0.0, 13.96], [-6.29, 2.67, 15.22], [-7.55, 1.78, 15.22], [-7.55, 0.89, 16.47], [-6.29, -0.0, 16.47], [-6.29, 2.67, 17.73], [-7.55, 1.79, 17.73], [-7.55, 0.86, 19.02], [-6.3, 0.04, 19.02], [-6.29, 2.56, 20.1], [-7.55, 1.89, 20.09], [-6.29, 3.25, 6.79], [-7.55, 1.2, 6.79], [-6.29, -0.91, 7.7], [-7.55, -1.76, 7.7], [-7.55, 4.44, 8.93], [-6.29, 3.56, 8.93], [-6.29, -0.89, 10.19], [-7.55, -1.78, 10.19], [-7.55, 4.45, 11.44], [-6.29, 3.56, 11.44], [-6.29, -0.89, 12.7], [-7.55, -1.78, 12.7], [-7.55, 4.45, 13.96], [-6.29, 3.56, 13.96], [-6.29, -0.89, 15.22], [-7.55, -1.78, 15.22], [-7.55, 4.45, 16.47], [-6.29, 3.56, 16.47], [-6.29, -0.89, 17.73], [-7.55, -1.77, 17.73], [-7.55, 4.42, 19.02], [-6.29, 3.59, 19.03], [-6.29, -1.0, 20.08], [-7.55, -1.66, 20.09], [-6.29, -0.31, 6.79], [-7.55, -2.36, 6.79], [-3.77, 2.65, 7.7], [-5.03, 1.8, 7.7], [-5.03, 0.89, 8.93], [-3.78, 0.0, 8.93], [-3.78, 2.67, 10.19], [-5.03, 1.78, 10.19], [-5.03, 0.89, 11.44], [-3.77, -0.0, 11.44], [-3.77, 2.67, 12.7], [-5.03, 1.78, 12.7], [-5.03, 0.89, 13.96], [-3.77, -0.0, 13.96], [-3.77, 2.67, 15.22], [-5.03, 1.78, 15.22], [-5.03, 0.89, 16.47], [-3.77, -0.0, 16.47], [-3.77, 2.67, 17.73], [-5.03, 1.78, 17.73], [-5.03, 0.86, 19.02], [-3.78, 0.03, 19.01], [-3.77, 2.55, 20.09], [-5.04, 1.89, 20.09], [-3.78, 3.25, 6.79], [-5.03, 1.2, 6.79], [-3.77, -0.91, 7.7], [-5.03, -1.76, 7.7], [-5.03, 4.44, 8.93], [-3.78, 3.56, 8.93], [-3.78, -0.89, 10.19], [-5.03, 5.34, 10.19], [-5.03, 4.45, 11.44], [-3.77, 3.56, 11.44], [-3.77, -0.89, 12.7], [-5.03, 5.34, 12.7], [-5.03, 4.45, 13.96], [-3.77, 3.56, 13.96], [-3.77, -0.89, 15.22], [-5.03, 5.34, 15.22], [-5.03, 4.45, 16.47], [-3.77, 3.56, 16.47], [-3.78, -0.89, 17.73], [-5.03, -1.77, 17.73], [-5.03, 4.42, 19.02], [-3.78, 3.58, 19.02], [-3.78, -1.0, 20.09], [-5.04, -1.66, 20.09], [-3.78, -0.31, 6.79], [-5.03, 4.76, 6.79], [-1.26, 2.65, 7.7], [-2.52, 1.8, 7.7], [-2.52, 0.89, 8.93], [-1.26, 0.0, 8.93], [-1.26, 2.67, 10.19], [-2.52, 1.78, 10.19], [-2.52, 0.89, 11.44], [-1.26, 0.0, 11.44], [-1.26, 2.67, 12.7], [-2.52, 1.78, 12.7], [-2.52, 0.89, 13.96], [-1.26, 0.0, 13.96], [-1.26, 2.67, 15.22], [-2.52, 1.78, 15.22], [-2.52, 0.89, 16.47], [-1.26, 0.0, 16.47], [-1.26, 2.66, 17.73], [-2.51, 1.78, 17.73], [-2.52, 0.86, 19.02], [-1.26, 0.03, 19.02], [-1.26, 2.56, 20.1], [-2.52, 1.89, 20.1], [-1.26, 3.25, 6.79], [-2.52, 1.2, 6.79], [-1.26, 6.21, 7.7], [-2.52, 5.36, 7.7], [-2.52, 4.44, 8.93], [-1.26, 3.56, 8.93], [-1.26, 6.23, 10.19], [-2.52, 5.34, 10.19], [-2.52, 4.45, 11.44], [-1.26, 3.56, 11.44], [-1.26, 6.23, 12.7], [-2.52, 5.34, 12.7], [-2.52, 4.45, 13.96], [-1.26, 3.56, 13.96], [-1.26, 6.23, 15.22], [-2.52, 5.34, 15.22], [-2.52, 4.45, 16.47], [-1.26, 3.56, 16.47], [-1.26, 6.23, 17.73], [-2.52, 5.34, 17.73], [-2.52, 4.42, 19.02], [-1.26, 3.59, 19.02], [-1.26, 6.11, 20.09], [-2.52, 5.46, 20.09], [-1.26, -0.31, 6.79], [-2.52, 4.76, 6.79], [-8.81, -0.91, 7.7], [-0.0, 1.8, 7.7], [-0.0, 0.89, 8.93], [-8.81, 3.56, 8.93], [-8.81, -0.89, 10.19], [-10.07, -1.78, 10.19], [0.0, 0.89, 11.44], [-8.81, 3.56, 11.44], [-8.81, -0.89, 12.7], [0.0, 1.78, 12.7], [0.0, 0.89, 13.96], [-8.81, 3.56, 13.96], [-8.81, -0.89, 15.22], [0.0, 1.78, 15.22], [0.0, 0.89, 16.47], [-8.81, 3.56, 16.47], [-8.81, -0.89, 17.73], [-0.0, 1.78, 17.72], [-0.0, 0.86, 19.02], [-8.81, 3.59, 19.02], [-8.81, -1.0, 20.08], [-0.0, 1.89, 20.1], [-8.81, -0.31, 6.79], [-0.0, 1.2, 6.79], [-8.81, 2.65, 7.7], [-0.0, 5.36, 7.7], [-0.0, 4.44, 8.93], [-8.81, 0.0, 8.93], [-8.81, 2.67, 10.19], [-10.07, 1.78, 10.19], [0.0, 4.45, 11.44], [-8.81, -0.0, 11.44], [-8.81, 2.67, 12.7], [0.0, 5.34, 12.7], [0.0, 4.45, 13.96], [-8.81, -0.0, 13.96], [-8.81, 2.67, 15.22], [0.0, 5.34, 15.22], [0.0, 4.45, 16.47], [-8.81, -0.0, 16.47], [-8.81, 2.68, 17.73], [-0.0, 5.35, 17.73], [-0.0, 4.42, 19.02], [-8.81, 0.03, 19.02], [-8.81, 2.56, 20.08], [-0.0, 5.46, 20.09], [-8.81, 3.25, 6.79], [-0.0, 4.76, 6.79], [-3.79, 3.98, 45.05], [-5.8, 2.78, 43.8], [-5.8, 2.77, 41.0], [-3.79, 3.97, 39.76], [-5.8, 2.76, 36.63], [-3.79, 3.97, 35.39], [-3.79, 3.97, 32.6], [-5.8, 2.77, 31.35], [-3.79, 3.97, 28.23], [-5.8, 2.77, 26.99], [-5.8, 2.77, 24.19], [-3.78, 3.96, 22.95], [-7.81, 3.98, 45.05], [-9.82, 2.78, 43.8], [-9.83, 2.77, 41.0], [-7.82, 3.97, 39.76], [-9.83, 2.76, 36.63], [-7.82, 3.97, 35.39], [-7.82, 3.97, 32.6], [-9.83, 2.77, 31.35], [-7.82, 3.97, 28.23], [-9.83, 2.77, 26.99], [-9.82, 2.78, 24.19], [-7.81, 3.99, 22.96], [-5.8, 0.42, 45.05], [-7.81, -0.78, 43.8], [-7.82, -0.79, 41.0], [-5.8, 0.42, 39.76], [-7.82, -0.79, 36.63], [-5.8, 0.41, 35.39], [-5.8, 0.41, 32.6], [-7.82, -0.79, 31.35], [-5.8, 0.42, 28.23], [-7.81, -0.79, 26.99], [-7.81, -0.78, 24.19], [-5.8, 0.42, 22.95], [-1.77, 0.42, 45.05], [-3.79, -0.78, 43.8], [-3.79, -0.79, 41.0], [-1.78, 0.42, 39.76], [-3.79, -0.79, 36.63], [-1.78, 0.41, 35.39], [-1.78, 0.41, 32.6], [-3.79, -0.79, 31.35], [-1.78, 0.42, 28.23], [-3.79, -0.79, 26.98], [-3.78, -0.79, 24.18], [-1.77, 0.42, 22.96], [-9.82, 0.42, 45.05], [-1.77, 2.78, 43.8], [-1.78, 2.77, 41.0], [-9.83, 0.42, 39.76], [-1.78, 2.76, 36.63], [-9.83, 0.41, 35.39], [-9.83, 0.41, 32.6], [-1.78, 2.77, 31.35], [-9.83, 0.42, 28.23], [-1.78, 2.77, 26.99], [-1.77, 2.77, 24.19], [-9.82, 0.43, 22.96]], "relaxed_positions_A": [[-6.29, 2.65, 7.7], [-7.55, 1.8, 7.7], [-7.55, 0.89, 8.93], [-6.29, 0.0, 8.93], [-6.29, 2.67, 10.19], [-7.55, 1.78, 10.19], [-7.55, 0.89, 11.44], [-6.29, 0.0, 11.44], [-6.29, 2.67, 12.7], [-7.55, 1.78, 12.7], [-7.55, 0.89, 13.96], [-6.29, 0.0, 13.96], [-6.29, 2.67, 15.22], [-7.55, 1.78, 15.22], [-7.55, 0.89, 16.47], [-6.29, 0.0, 16.47], [-6.29, 2.67, 17.73], [-7.55, 1.78, 17.73], [-7.55, 0.86, 19.01], [-6.29, 0.03, 19.02], [-6.29, 2.58, 20.12], [-7.55, 1.87, 20.12], [-6.29, 3.25, 6.79], [-7.55, 1.2, 6.79], [-6.29, -0.91, 7.7], [-7.55, -1.76, 7.7], [-7.55, 4.44, 8.93], [-6.29, 3.56, 8.93], [-6.29, -0.89, 10.19], [-7.55, -1.78, 10.19], [-7.55, 4.45, 11.44], [-6.29, 3.56, 11.44], [-6.29, -0.89, 12.7], [-7.55, -1.78, 12.7], [-7.55, 4.45, 13.96], [-6.29, 3.56, 13.96], [-6.29, -0.89, 15.22], [-7.55, -1.78, 15.22], [-7.55, 4.45, 16.47], [-6.29, 3.56, 16.47], [-6.29, -0.89, 17.73], [-7.55, -1.78, 17.73], [-7.55, 4.42, 19.01], [-6.29, 3.58, 19.01], [-6.29, -0.98, 20.12], [-7.55, -1.69, 20.11], [-6.29, -0.31, 6.79], [-7.55, -2.36, 6.79], [-3.77, 2.65, 7.7], [-5.03, 1.8, 7.7], [-5.03, 0.89, 8.93], [-3.78, 0.0, 8.93], [-3.78, 2.67, 10.19], [-5.03, 1.78, 10.19], [-5.03, 0.89, 11.44], [-3.77, 0.0, 11.44], [-3.77, 2.67, 12.7], [-5.03, 1.78, 12.7], [-5.03, 0.89, 13.96], [-3.77, 0.0, 13.96], [-3.77, 2.67, 15.22], [-5.03, 1.78, 15.22], [-5.03, 0.89, 16.47], [-3.77, 0.0, 16.47], [-3.77, 2.67, 17.73], [-5.03, 1.78, 17.73], [-5.03, 0.86, 19.01], [-3.78, 0.03, 19.01], [-3.78, 2.58, 20.12], [-5.04, 1.87, 20.12], [-3.78, 3.25, 6.79], [-5.03, 1.2, 6.79], [-3.77, -0.91, 7.7], [-5.03, -1.76, 7.7], [-5.03, 4.44, 8.93], [-3.78, 3.56, 8.93], [-3.78, -0.89, 10.19], [-5.03, 5.34, 10.19], [-5.03, 4.45, 11.44], [-3.77, 3.56, 11.44], [-3.77, -0.89, 12.7], [-5.03, 5.34, 12.7], [-5.03, 4.45, 13.96], [-3.77, 3.56, 13.96], [-3.77, -0.89, 15.22], [-5.03, 5.34, 15.22], [-5.03, 4.45, 16.47], [-3.77, 3.56, 16.47], [-3.78, -0.89, 17.73], [-5.03, -1.78, 17.73], [-5.03, 4.42, 19.02], [-3.78, 3.59, 19.01], [-3.77, -0.98, 20.12], [-5.03, -1.69, 20.12], [-3.78, -0.31, 6.79], [-5.03, 4.76, 6.79], [-1.26, 2.65, 7.7], [-2.52, 1.8, 7.7], [-2.52, 0.89, 8.93], [-1.26, 0.0, 8.93], [-1.26, 2.67, 10.19], [-2.52, 1.78, 10.19], [-2.52, 0.89, 11.44], [-1.26, 0.0, 11.44], [-1.26, 2.67, 12.7], [-2.52, 1.78, 12.7], [-2.52, 0.89, 13.96], [-1.26, 0.0, 13.96], [-1.26, 2.67, 15.22], [-2.52, 1.78, 15.22], [-2.52, 0.89, 16.47], [-1.26, 0.0, 16.47], [-1.26, 2.67, 17.73], [-2.51, 1.78, 17.73], [-2.52, 0.86, 19.01], [-1.26, 0.03, 19.01], [-1.26, 2.58, 20.12], [-2.52, 1.87, 20.12], [-1.26, 3.25, 6.79], [-2.52, 1.2, 6.79], [-1.26, 6.21, 7.7], [-2.52, 5.36, 7.7], [-2.52, 4.44, 8.93], [-1.26, 3.56, 8.93], [-1.26, 6.23, 10.19], [-2.52, 5.34, 10.19], [-2.52, 4.45, 11.44], [-1.26, 3.56, 11.44], [-1.26, 6.23, 12.7], [-2.52, 5.34, 12.7], [-2.52, 4.45, 13.96], [-1.26, 3.56, 13.96], [-1.26, 6.23, 15.22], [-2.52, 5.34, 15.22], [-2.52, 4.45, 16.47], [-1.26, 3.56, 16.47], [-1.26, 6.23, 17.73], [-2.52, 5.34, 17.73], [-2.52, 4.42, 19.01], [-1.26, 3.59, 19.01], [-1.26, 6.14, 20.12], [-2.52, 5.43, 20.12], [-1.26, -0.31, 6.79], [-2.52, 4.76, 6.79], [-8.81, -0.91, 7.7], [-0.0, 1.8, 7.7], [-0.0, 0.89, 8.93], [-8.81, 3.56, 8.93], [-8.81, -0.89, 10.19], [-10.07, -1.78, 10.19], [0.0, 0.89, 11.44], [-8.81, 3.56, 11.44], [-8.81, -0.89, 12.7], [0.0, 1.78, 12.7], [0.0, 0.89, 13.96], [-8.81, 3.56, 13.96], [-8.81, -0.89, 15.22], [0.0, 1.78, 15.22], [0.0, 0.89, 16.47], [-8.81, 3.56, 16.47], [-8.81, -0.89, 17.73], [0.0, 1.78, 17.73], [-0.0, 0.86, 19.01], [-8.81, 3.58, 19.01], [-8.81, -0.98, 20.11], [-0.0, 1.87, 20.11], [-8.81, -0.31, 6.79], [-0.0, 1.2, 6.79], [-8.81, 2.65, 7.7], [-0.0, 5.36, 7.7], [-0.0, 4.44, 8.93], [-8.81, 0.0, 8.93], [-8.81, 2.67, 10.19], [-10.07, 1.78, 10.19], [0.0, 4.45, 11.44], [-8.81, 0.0, 11.44], [-8.81, 2.67, 12.7], [0.0, 5.34, 12.7], [0.0, 4.45, 13.96], [-8.81, 0.0, 13.96], [-8.81, 2.67, 15.22], [0.0, 5.34, 15.22], [0.0, 4.45, 16.47], [-8.81, 0.0, 16.47], [-8.81, 2.67, 17.73], [-0.0, 5.34, 17.73], [-0.0, 4.42, 19.01], [-8.81, 0.03, 19.01], [-8.81, 2.58, 20.12], [-0.0, 5.43, 20.12], [-8.81, 3.25, 6.79], [-0.0, 4.76, 6.79], [-3.78, 4.04, 45.21], [-5.79, 2.84, 43.96], [-5.8, 2.82, 41.16], [-3.79, 4.03, 39.92], [-5.8, 2.82, 36.8], [-3.78, 4.02, 35.55], [-3.79, 4.02, 32.76], [-5.8, 2.82, 31.51], [-3.78, 4.03, 28.39], [-5.8, 2.82, 27.15], [-5.8, 2.82, 24.36], [-3.78, 4.02, 23.12], [-7.81, 4.04, 45.21], [-9.82, 2.84, 43.96], [-9.83, 2.82, 41.16], [-7.81, 4.03, 39.92], [-9.82, 2.82, 36.8], [-7.81, 4.02, 35.55], [-7.81, 4.02, 32.76], [-9.82, 2.82, 31.51], [-7.81, 4.03, 28.39], [-9.82, 2.82, 27.15], [-9.82, 2.82, 24.36], [-7.81, 4.02, 23.12], [-5.79, 0.48, 45.21], [-7.81, -0.72, 43.96], [-7.81, -0.73, 41.16], [-5.8, 0.47, 39.92], [-7.81, -0.74, 36.8], [-5.8, 0.46, 35.55], [-5.8, 0.46, 32.76], [-7.81, -0.74, 31.51], [-5.8, 0.47, 28.39], [-7.81, -0.73, 27.15], [-7.81, -0.74, 24.36], [-5.8, 0.46, 23.12], [-1.77, 0.48, 45.21], [-3.78, -0.72, 43.96], [-3.79, -0.73, 41.16], [-1.77, 0.47, 39.92], [-3.78, -0.74, 36.8], [-1.77, 0.46, 35.55], [-1.77, 0.46, 32.76], [-3.79, -0.74, 31.51], [-1.77, 0.47, 28.39], [-3.78, -0.73, 27.15], [-3.78, -0.74, 24.36], [-1.77, 0.46, 23.12], [-9.82, 0.48, 45.21], [-1.77, 2.84, 43.96], [-1.77, 2.82, 41.16], [-9.83, 0.47, 39.92], [-1.77, 2.82, 36.8], [-9.82, 0.46, 35.55], [-9.82, 0.46, 32.76], [-1.77, 2.82, 31.51], [-9.82, 0.47, 28.39], [-1.77, 2.82, 27.15], [-1.77, 2.82, 24.36], [-9.82, 0.46, 23.12]], "largest_force_eV_per_A": 0.144}, "spins_of_the_dangling_bonds": ["from a start with alternating spins, and in our DFT code's spheres, the 16 atoms with dangling bonds on C's joining face keep 0.26 µB, of both signs, when it's bare, and 0.25 µB, of both signs, in the joined cell", "spin on the dangling bonds of its joining face lowers C's bare slab by 0.34 J/m², once it's relaxed again", "starting the dangling bonds with spin lowers the joined cell by 0.29 J/m², once it's relaxed again"], "notes_on_the_results": {"warnings": ["Alone, the slab of C has states deep in its gap, as a face that isn't fully reconstructed does. Its bare levels, the dipole and the work may therefore be far from a real surface's, and so may the line-up where the crystals hardly bond.", "The dangling bonds' spins were started only in the collinear ways that the method names, on structures that were found without them. r²SCAN often favours magnetism too much, and the real face may have none."]}, "run_times": ["structure search with the learned potential PET-MAD and D3 (252 atoms): 1,216 s on 16 vCPUs (AMD EPYC).", "r²SCAN+rVV10 potentials and edges of a bulk crystal in our DFT code, 2 runs (2 to 8 atoms): 7 to 8 s each on 16 vCPUs (AMD EPYC, Intel Xeon).", "HSE06 band edges of a bulk crystal in our DFT code, 2 runs (2 to 8 atoms): 4 to 14 s each on 16 vCPUs (AMD EPYC, Intel Xeon).", "r²SCAN+rVV10 relaxation of a slab in our DFT code, 3 runs (60 to 252 atoms): 47 to 1,454 s each on 16 vCPUs (AMD EPYC).", "r²SCAN+rVV10 single point of a slab in our DFT code, 3 runs (60 to 252 atoms): 41 to 338 s each on 16 vCPUs (AMD EPYC, Intel Xeon).", "r²SCAN+rVV10 single point of a slab, from further starts of its spins, in our DFT code, 4 runs (192 to 252 atoms): 92 to 483 s each on 16 vCPUs (AMD EPYC, Intel Xeon).", "r²SCAN+rVV10 relaxation of a slab, from further starts of its spins, in our DFT code, 3 runs (192 to 252 atoms): 990 to 4,193 s each on 16 vCPUs (Intel Xeon).", "HSE06 band edges of C, at listed points and over the zone, in our DFT code (2 atoms): 6 s on 16 vCPUs (AMD EPYC).", "HSE06 band edges of InSe, at listed points and over the zone, in our DFT code (8 atoms): 12 s on 16 vCPUs (Intel Xeon)."]}